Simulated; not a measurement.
{"series": "The ideal strength of fcc Ru in tension along [1 1 1], by pressure", "what_changes": "the hydrostatic pressure", "about": "These values are gathered from the members' own records, and the series may have further members that aren't given here. A pair of members is compared in the methods that have both. The methods disagree on it if two put it in opposite orders, each by more than any stated margin, and it's otherwise too close to tell if one is within that margin. Signs are counted likewise. A percentage is null where the mean size is within the margin. Agreement between methods doesn't show that they're right.", "quantities": [{"quantity": "the peak stress, in GPa", "methods_and_checks": [{"for": ["-2 GPa", "4 GPa", "8 GPa"], "about": "The ideal strength is the first peak of the true stress against the engineering strain, along a path that keeps the cell's periodicity and the symmetry that the load leaves. It is an upper bound for a crystal with no defects, and real ones usually fail far below it. Each functional followed its own path in VASP 6.6.1 (a patched build). Values of this sort haven't been checked against measurements."}, {"for": ["0 GPa"], "about": "The ideal strength is the first peak of the true stress against the engineering strain, along a path that keeps the cell's periodicity and the symmetry that the load leaves. It is an upper bound for a crystal with no defects, and real ones usually fail far below it. Each functional followed its own path in VASP 6.6.1 (a patched build). On the cases calculated so far, the main method missed its check against published measurements, most of them taken from abstracts or at second hand: the limit in tension should be at least the strength of the best whiskers, nanowires and sheets, and was 2.4 times that at the median of 31 axes. But it was over 10% below in 5, mostly fcc metals along [1 1 0], whose measurements are themselves doubtful. Over all, the order was right in 84% of the pairs whose measurements differ by over 30%."}], "members": [{"member": "-2 GPa", "note": "In r²SCAN the path becomes unstable at about 3.3% strain and 17.4 GPa, which is 35% of its highest stress, by a soft phonon at q = (1, 0, 0). Beyond that the crystal would leave this path. It may fail there, or turn into a less symmetric form that carries more, which wasn't followed.", "r2SCAN": 50.3, "PBEsol": 52.8, "RPBE": 44.3}, {"member": "0 GPa", "note": "In r²SCAN the path becomes unstable at about 3.3% strain and 18.0 GPa, which is 35% of its highest stress, by a soft phonon at q = (1, 0, 0). Beyond that the crystal would leave this path. It may fail there, or turn into a less symmetric form that carries more, which wasn't followed.", "r2SCAN": 52.0, "PBEsol": 54.5, "RPBE": 46.0}, {"member": "4 GPa", "note": "In r²SCAN the path becomes unstable at about 3.8% strain and 21.5 GPa, which is 39% of its highest stress, by a soft phonon at q = (1, 0, 0). Beyond that the crystal would leave this path. It may fail there, or turn into a less symmetric form that carries more, which wasn't followed.", "r2SCAN": 55.4, "PBEsol": 57.9, "RPBE": 49.5}, {"member": "8 GPa", "note": "In r²SCAN the path becomes unstable at about 4.3% strain and 24.9 GPa, which is 42% of its highest stress, by a soft phonon at q = (1, 0, 0). Beyond that the crystal would leave this path. It may fail there, or turn into a less symmetric form that carries more, which wasn't followed.", "r2SCAN": 58.8, "PBEsol": 61.3, "RPBE": 52.9}], "agreement": {"margin": 0.2, "all methods": {"on_each_member's_sign": {"agree": 4, "disagree": 0}, "on_each_pair's_order": {"agree": 6, "disagree": 0}}, "PBEsol against r2SCAN": {"on_each_member's_sign": {"agree": 4, "disagree": 0}, "on_each_pair's_order": {"agree": 6, "disagree": 0}, "mean_difference": 2.5, "mean_absolute_difference_as_percent_of_the_mean_size": 4.6, "mean_absolute_difference_in_changes_between_members_as_percent_of_their_mean_size": 0.0}, "RPBE against r2SCAN": {"on_each_member's_sign": {"agree": 4, "disagree": 0}, "on_each_pair's_order": {"agree": 6, "disagree": 0}, "mean_difference": -5.95, "mean_absolute_difference_as_percent_of_the_mean_size": 11.0, "mean_absolute_difference_in_changes_between_members_as_percent_of_their_mean_size": 1.4}}}, {"quantity": "the strain at the peak, in per cent", "methods_and_checks": [{"for": ["-2 GPa", "4 GPa", "8 GPa"], "about": "The ideal strength is the first peak of the true stress against the engineering strain, along a path that keeps the cell's periodicity and the symmetry that the load leaves. It is an upper bound for a crystal with no defects, and real ones usually fail far below it. Each functional followed its own path in VASP 6.6.1 (a patched build). Values of this sort haven't been checked against measurements."}, {"for": ["0 GPa"], "about": "The ideal strength is the first peak of the true stress against the engineering strain, along a path that keeps the cell's periodicity and the symmetry that the load leaves. It is an upper bound for a crystal with no defects, and real ones usually fail far below it. Each functional followed its own path in VASP 6.6.1 (a patched build). On the cases calculated so far, the main method missed its check against published measurements, most of them taken from abstracts or at second hand: the limit in tension should be at least the strength of the best whiskers, nanowires and sheets, and was 2.4 times that at the median of 31 axes. But it was over 10% below in 5, mostly fcc metals along [1 1 0], whose measurements are themselves doubtful. Over all, the order was right in 84% of the pairs whose measurements differ by over 30%."}], "members": [{"member": "-2 GPa", "note": "In r²SCAN the path becomes unstable at about 3.3% strain and 17.4 GPa, which is 35% of its highest stress, by a soft phonon at q = (1, 0, 0). Beyond that the crystal would leave this path. It may fail there, or turn into a less symmetric form that carries more, which wasn't followed.", "r2SCAN": 17.5, "PBEsol": 20.0, "RPBE": 17.5}, {"member": "0 GPa", "note": "In r²SCAN the path becomes unstable at about 3.3% strain and 18.0 GPa, which is 35% of its highest stress, by a soft phonon at q = (1, 0, 0). Beyond that the crystal would leave this path. It may fail there, or turn into a less symmetric form that carries more, which wasn't followed.", "r2SCAN": 20.0, "PBEsol": 20.0, "RPBE": 20.0}, {"member": "4 GPa", "note": "In r²SCAN the path becomes unstable at about 3.8% strain and 21.5 GPa, which is 39% of its highest stress, by a soft phonon at q = (1, 0, 0). Beyond that the crystal would leave this path. It may fail there, or turn into a less symmetric form that carries more, which wasn't followed.", "r2SCAN": 20.0, "PBEsol": 20.0, "RPBE": 20.0}, {"member": "8 GPa", "note": "In r²SCAN the path becomes unstable at about 4.3% strain and 24.9 GPa, which is 42% of its highest stress, by a soft phonon at q = (1, 0, 0). Beyond that the crystal would leave this path. It may fail there, or turn into a less symmetric form that carries more, which wasn't followed.", "r2SCAN": 20.0, "PBEsol": 20.0, "RPBE": 20.0}], "agreement": {"margin": 2.0, "all methods": {"on_each_member's_sign": {"agree": 4, "disagree": 0}, "on_each_pair's_order": {"agree": 0, "disagree": 0, "too_close_to_tell": 6}}, "PBEsol against r2SCAN": {"on_each_member's_sign": {"agree": 4, "disagree": 0}, "on_each_pair's_order": {"agree": 0, "disagree": 0, "too_close_to_tell": 6}, "mean_difference": 0.625, "mean_absolute_difference_as_percent_of_the_mean_size": 3.2, "mean_absolute_difference_in_changes_between_members_as_percent_of_their_mean_size": null}, "RPBE against r2SCAN": {"on_each_member's_sign": {"agree": 4, "disagree": 0}, "on_each_pair's_order": {"agree": 3, "disagree": 0, "too_close_to_tell": 3}, "mean_difference": 0.0, "mean_absolute_difference_as_percent_of_the_mean_size": 0.0, "mean_absolute_difference_in_changes_between_members_as_percent_of_their_mean_size": null}}}]}